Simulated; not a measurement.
{"material": "P6₃mc CdS(10-10) on F-43m ZnTe(100)", "family": "junctions of semiconductors and insulators", "design": {"substrate": "ZnTe", "film": "CdS", "fit": 1}, "method": "One abrupt interface between two stoichiometric slabs in vacuum, at 0 K, with the film strained to the substrate. Indices are on the axes of each space group's standard setting. Each crystal was relaxed beforehand in r²SCAN+rVV10 in VASP. The learned potential PET-MAD ranked its faces and endings, and with D3 chose the arrangement, and but for magnetic metals and some other magnets set the film's thinning and inner displacements and each slab's far face, which DFT holds as they are. r²SCAN+rVV10 in our DFT code (PAW, 480 eV, dipole correction) relaxed up to 6 Å on each side of the interface, and the same atoms of each slab alone, for up to three pairs of endings. The values are those of the pair with the highest work of separation less the cost of its two cuts, which is the potential's less what the bare slabs gain in DFT. Band edges are those of the unstrained bulk crystals in HSE06, plus any spin–orbit shift from r²SCAN in VASP, lined up by the atoms' potentials in each slab's middle, and followed to the interface along any field there.", "check_against_measurements": {"summary": "The valence offsets were compared with published measurements on 103 pairs, whatever face was measured, and the conduction offsets on 40, many of them derived from measured gaps. They were 0.91 and 0.93 eV off (root mean square). Half of the valence offsets were within 0.38 eV, but 19 missed by over 1 eV, and the worst by 3.9 eV. Sorted afterwards, those with a face that is said to be made neutral by a partly filled plane, or with a warning of a field, did no better than predicting no change, and those with a gap of over 6 eV were about 1.2 eV off. The work and the dipole are unchecked. About a fifth of the library was added after this comparison: most of its magnets, ordered alloys and semimetals, every crystal of over 24 atoms, and those with Pr, Nd or a noble gas.", "properties": {"valence offset": {"bar": "missed, with a mean error in a change of 0.92 eV, against a bar of 0.35 and 1.76 for predicting no change", "least_change_taken_as_resolved": "0.95 eV"}, "conduction offset": {"bar": "missed, with a mean error in a change of 0.70 eV, against a bar of 0.35 and 1.42 for predicting no change", "least_change_taken_as_resolved": "0.95 eV"}}}, "known_limit": "Our DFT code often warns that a k-mesh, which is shifted off Γ, lacks the crystal's symmetry. For 107 bulk crystals with that warning, the HSE06 gaps were within 0.1 eV of VASP's. Its effect on the slabs is untested.", "warnings": ["Nothing tests how far the two crystals would react in time, or whether this interface could be grown. Other faces, endings or oxygen contents can give very different values."], "caution": "Some of these results are doubtful; see the notes after them.", "substrate": {"formula": "ZnTe", "space_group": "F-43m", "lattice_lengths_A": [6.085, 6.085, 6.085], "face": "(100)", "cells_in_the_ending": 2, "outer_planes_before_relaxing": "Zn, Te₂ at 1.5 Å", "on_the_relaxed_bare_face": "each element's outermost atom lies at a depth of 0.0 Å for Zn and 0.0 Å for Te", "hse06_gap_eV": 2.03, "r2scan_rvv10_gap_without_spin_orbit_coupling_eV": 1.83, "spin_orbit_coupling_included": true, "bare_ionisation_energy_eV": 5.19, "bare_electron_affinity_eV": 3.15}, "film": {"formula": "CdS", "space_group": "P6_3mc", "lattice_lengths_A": [4.149, 4.149, 6.761], "face": "(10-10)", "cells_in_the_ending": 1, "outer_planes_before_relaxing": "CdS, CdS at 1.2 Å", "on_the_relaxed_bare_face": "each element's outermost atom lies at a depth of 0.0 Å for S and 0.7 Å for Cd", "note": "The lattice lengths are the unstrained crystal's, and the bare levels the strained film's.", "hse06_gap_eV": 2.19, "r2scan_rvv10_gap_without_spin_orbit_coupling_eV": 1.59, "spin_orbit_coupling_included": true, "bare_ionisation_energy_eV": 6.7, "bare_electron_affinity_eV": 4.51}, "fit": "4 cells of CdS(10-10) on 6 of ZnTe(100), with [1-210] along [01-1], in 111.1 Å² and 168 atoms; the film is strained by +3.7% and −4.5% in the plane and +0.1% along its normal", "values": {"valence_offset_eV": -1.13, "conduction_offset_eV": -0.97, "work_of_separation_J_per_m2": 0.45, "shortest_distance_across_A": 2.3, "interface_dipole_eV": 0.38, "alignment": "staggered (type II), with the lower conduction edge in CdS and the higher valence edge in ZnTe"}, "standard_errors": {}, "definitions": {"valence_offset_eV": "The film's valence edge less the substrate's.", "conduction_offset_eV": "The film's conduction edge less the substrate's.", "work_of_separation_J_per_m2": "The energy to part the interface into two relaxed slabs, with the film still strained.", "shortest_distance_across_A": "The shortest distance between an atom of the substrate and one of the film.", "interface_dipole_eV": "How far joining raises the film's levels against the substrate's, from where a common vacuum level puts them."}, "search": ["the learned potential PET-MAD, with D3's dispersion, relaxed 32 placings of 2 pairs of endings, and has a work of separation of 0.47 J/m² for this one", "ZnTe(100) is made neutral by a partly filled outer plane, and ends, before relaxing and in 2 cells of its face, in Zn, Te₂ at 1.5 Å", "CdS ends, before relaxing and in one cell of its face, in CdS, CdS at 1.2 Å"], "other_endings": ["in the same DFT with ZnTe ending in Te, Zn₂ at 1.5 Å, which ranks 0.51 J/m² behind: valence offset −0.11 eV, conduction offset +0.05 eV, dipole +0.42 eV and work of separation 0.17 J/m², with a bare ionisation energy of 6.17 eV for ZnTe and Cd–Te nearest across (its joined cell's furthest atom, of Zn, moved 0.67 Å)"], "bonding": "shortest distance across 2.30 Å (S–Zn, the film's atom first); contacts within 1.17 times their covalent radii and 0.7 Å of both atoms' shortest: S–Zn 1.8 per nm² at 2.30–2.33 Å, Cd–Te 2.7 per nm² at 2.94–3.11 Å", "structure": {"cell_A": [[0.0, 8.606, 0.0], [-12.909, -4.303, 0.0], [0.0, 0.0, 51.2]], "symbols": "Zn Te Te Zn Zn Te Te Zn Zn Te Te Zn Zn Te Te Zn Zn Te Te Zn Zn Te Te Zn Zn Te Te Zn Zn Te Te Zn Zn Te Te Zn Zn Te Te Zn Zn Te Te Zn Zn Te Te Zn Zn Te Te Zn Zn Te Te Zn Zn Te Te Zn Zn Te Te Zn Zn Te Te Zn Zn Te Te Zn Cd S Cd S Cd S Cd S Cd S Cd S Cd S Cd S Cd S Cd S Cd S Cd S Cd S Cd S Cd S Cd S Cd S Cd S Cd S Cd S Cd S Cd S Cd S Cd S Cd S Cd S Cd S Cd S Cd S Cd S Cd S Cd S Cd S Cd S Cd S Cd S Cd S Cd S Cd S Cd S Cd S Cd S Cd S Cd S Cd S Cd S Cd S Cd S", "substrate_atoms": 72, "positions_from_the_learned_potential_A": [[-0.0, 0.01, 6.84], [-8.6, -2.43, 6.88], [-8.6, 2.44, 6.89], [-10.75, -2.15, 8.48], [-10.76, 2.15, 8.48], [-10.77, 4.3, 10.02], [-6.44, 4.3, 10.02], [0.0, 0.0, 11.54], [-8.61, 4.3, 11.54], [-8.61, -2.15, 13.06], [-8.61, 2.15, 13.06], [-10.76, -2.15, 14.58], [-10.76, 2.15, 14.58], [-10.76, 4.3, 16.1], [-6.45, 4.3, 16.1], [0.0, 0.0, 17.63], [-8.61, 4.3, 17.63], [-8.56, -2.17, 19.14], [-8.56, 2.15, 19.13], [-10.71, -2.03, 20.62], [-10.76, 2.34, 20.57], [-11.16, 4.46, 22.06], [-6.5, 4.08, 22.43], [-8.99, 3.84, 23.13], [-4.31, 4.31, 6.84], [-12.9, 1.87, 6.88], [-12.91, -1.86, 6.89], [-2.15, 6.45, 8.48], [-2.15, 2.15, 8.48], [-2.16, 4.3, 10.02], [-10.74, 0.0, 10.02], [-4.3, 4.3, 11.54], [0.0, 4.3, 11.54], [0.0, 6.45, 13.06], [0.0, 2.15, 13.06], [-2.15, 6.45, 14.58], [-2.15, 2.15, 14.58], [-2.15, 4.3, 16.1], [-10.76, 0.0, 16.1], [-4.3, 4.3, 17.63], [0.0, 4.3, 17.63], [-0.02, 6.46, 19.08], [-0.01, 2.19, 19.12], [-2.16, 6.48, 20.61], [-2.14, 2.21, 20.69], [-2.38, 4.39, 22.22], [-10.43, 0.2, 22.08], [-12.85, 0.2, 22.23], [-8.61, 0.01, 6.84], [-4.3, 1.87, 6.88], [-4.3, 6.74, 6.89], [-6.45, 2.15, 8.48], [-6.45, -2.15, 8.48], [-6.47, 0.0, 10.02], [-2.14, 0.0, 10.02], [-8.61, 0.0, 11.54], [-4.3, 0.0, 11.54], [-4.3, 2.15, 13.06], [-4.3, 6.45, 13.06], [-6.45, 2.15, 14.58], [-6.45, 6.45, 14.58], [-6.45, 0.0, 16.1], [-2.15, 0.0, 16.1], [-8.61, 0.0, 17.63], [-4.3, 0.0, 17.63], [-4.32, 2.12, 19.2], [-4.36, 6.43, 19.18], [-6.47, 2.04, 20.77], [-6.49, 6.26, 20.79], [-6.52, -0.22, 22.36], [-1.9, -0.0, 22.18], [-4.15, -0.5, 23.23], [-4.39, -1.24, 43.64], [-0.24, 7.36, 44.36], [-0.74, 0.91, 43.15], [-3.32, 0.91, 43.01], [-4.02, 5.21, 40.56], [-0.1, 5.21, 40.63], [-0.74, 7.36, 39.45], [-3.28, 7.36, 39.47], [-3.97, -1.25, 37.04], [-0.05, 7.37, 37.01], [-0.74, 0.91, 35.85], [-3.28, 0.91, 35.87], [-3.97, 5.21, 33.44], [-0.05, 5.22, 33.41], [-0.74, 7.36, 32.25], [-3.28, 7.36, 32.28], [-3.97, -1.25, 29.84], [-0.05, 7.37, 29.82], [-0.65, 0.9, 28.64], [-3.19, 0.9, 28.82], [-4.02, 5.02, 26.33], [-0.06, 5.36, 26.03], [-0.97, 7.56, 24.92], [-3.48, 7.28, 25.25], [-10.84, 3.06, 43.64], [-6.69, 3.06, 44.36], [-7.2, 5.21, 43.15], [-9.77, 5.21, 43.01], [-10.47, 0.91, 40.56], [-6.55, 0.91, 40.63], [-7.19, 3.06, 39.45], [-9.73, 3.06, 39.47], [-10.42, 3.05, 37.04], [-6.51, 3.07, 37.01], [-7.19, 5.21, 35.85], [-9.73, 5.21, 35.87], [-10.42, 0.9, 33.44], [-6.51, 0.91, 33.41], [-7.19, 3.06, 32.25], [-9.73, 3.06, 32.28], [-10.42, 3.05, 29.84], [-6.51, 3.07, 29.82], [-7.22, 5.22, 28.7], [-9.75, 5.2, 28.72], [-10.38, 0.74, 26.14], [-6.52, 0.89, 26.32], [-6.96, 3.14, 25.37], [-9.52, 2.99, 25.21], [-4.39, 3.06, 43.64], [-0.24, 3.06, 44.36], [-0.74, 5.21, 43.15], [-3.32, 5.21, 43.01], [-4.02, 0.91, 40.56], [-0.1, 0.91, 40.63], [-0.74, 3.06, 39.45], [-3.28, 3.06, 39.47], [-3.97, 3.05, 37.04], [-0.05, 3.07, 37.01], [-0.74, 5.21, 35.85], [-3.28, 5.21, 35.87], [-3.97, 0.9, 33.44], [-0.05, 0.91, 33.41], [-0.74, 3.06, 32.25], [-3.28, 3.06, 32.28], [-3.97, 3.05, 29.84], [-0.05, 3.07, 29.82], [-0.66, 5.24, 28.58], [-3.22, 5.2, 28.71], [-3.99, 0.87, 26.47], [-0.02, 0.93, 26.17], [-1.06, 3.12, 25.52], [-3.48, 2.9, 25.13], [-10.84, -1.24, 43.64], [-6.69, -1.24, 44.36], [-7.2, 0.91, 43.15], [-9.77, 0.91, 43.01], [-10.47, -3.39, 40.56], [-6.55, 5.21, 40.63], [-7.19, -1.25, 39.45], [-9.73, -1.24, 39.47], [-10.42, -1.25, 37.04], [-6.51, -1.24, 37.01], [-7.19, 0.91, 35.85], [-9.73, 0.91, 35.87], [-10.42, -3.4, 33.44], [-6.51, 5.22, 33.41], [-7.19, -1.25, 32.25], [-9.73, -1.24, 32.28], [-10.42, -1.25, 29.84], [-6.51, -1.24, 29.82], [-7.29, 0.91, 28.73], [-9.82, 0.9, 28.63], [-10.33, 5.16, 26.27], [-6.53, 5.41, 26.28], [-7.41, -1.11, 25.02], [-9.85, -1.39, 24.99]], "relaxed_positions_A": [[-0.0, 0.01, 6.84], [-8.6, -2.43, 6.88], [-8.6, 2.44, 6.89], [-10.75, -2.15, 8.48], [-10.76, 2.15, 8.48], [-10.77, 4.3, 10.02], [-6.44, 4.3, 10.02], [0.0, 0.0, 11.54], [-8.61, 4.3, 11.54], [-8.61, -2.15, 13.06], [-8.61, 2.15, 13.06], [-10.76, -2.15, 14.58], [-10.76, 2.15, 14.58], [-10.76, 4.3, 16.1], [-6.45, 4.3, 16.1], [0.0, 0.0, 17.63], [-8.61, 4.3, 17.63], [-8.56, -2.17, 19.15], [-8.55, 2.16, 19.13], [-10.71, -2.01, 20.63], [-10.76, 2.34, 20.56], [-11.14, 4.47, 22.07], [-6.49, 4.09, 22.45], [-8.98, 3.85, 23.13], [-4.31, 4.31, 6.84], [-12.9, 1.87, 6.88], [-12.91, -1.86, 6.89], [-2.15, 6.45, 8.48], [-2.15, 2.15, 8.48], [-2.16, 4.3, 10.02], [-10.74, 0.0, 10.02], [-4.3, 4.3, 11.54], [0.0, 4.3, 11.54], [0.0, 6.45, 13.06], [0.0, 2.15, 13.06], [-2.15, 6.45, 14.58], [-2.15, 2.15, 14.58], [-2.15, 4.3, 16.1], [-10.76, 0.0, 16.1], [-4.3, 4.3, 17.63], [0.0, 4.3, 17.63], [-0.02, 6.46, 19.08], [0.0, 2.19, 19.12], [-2.15, 6.48, 20.61], [-2.13, 2.23, 20.68], [-2.38, 4.39, 22.24], [-10.42, 0.22, 22.09], [-12.84, 0.21, 22.27], [-8.61, 0.01, 6.84], [-4.3, 1.87, 6.88], [-4.3, 6.74, 6.89], [-6.45, 2.15, 8.48], [-6.45, -2.15, 8.48], [-6.47, 0.0, 10.02], [-2.14, 0.0, 10.02], [-8.61, 0.0, 11.54], [-4.3, 0.0, 11.54], [-4.3, 2.15, 13.06], [-4.3, 6.45, 13.06], [-6.45, 2.15, 14.58], [-6.45, 6.45, 14.58], [-6.45, 0.0, 16.1], [-2.15, 0.0, 16.1], [-8.61, 0.0, 17.63], [-4.3, 0.0, 17.63], [-4.32, 2.12, 19.21], [-4.36, 6.44, 19.18], [-6.47, 2.06, 20.77], [-6.49, 6.27, 20.79], [-6.53, -0.21, 22.38], [-1.91, 0.01, 22.19], [-4.16, -0.5, 23.24], [-4.4, -1.25, 43.65], [-0.25, 7.36, 44.37], [-0.75, 0.9, 43.16], [-3.33, 0.9, 43.02], [-4.03, 5.21, 40.57], [-0.11, 5.21, 40.65], [-0.75, 7.36, 39.46], [-3.29, 7.36, 39.49], [-3.98, -1.25, 37.05], [-0.06, 7.36, 37.03], [-0.75, 0.9, 35.87], [-3.29, 0.9, 35.89], [-3.98, 5.2, 33.45], [-0.06, 5.21, 33.43], [-0.75, 7.36, 32.27], [-3.29, 7.36, 32.29], [-3.98, -1.25, 29.85], [-0.06, 7.36, 29.83], [-0.66, 0.9, 28.64], [-3.19, 0.89, 28.84], [-4.02, 5.02, 26.34], [-0.07, 5.37, 26.04], [-0.97, 7.56, 24.89], [-3.47, 7.27, 25.26], [-10.85, 3.05, 43.65], [-6.7, 3.05, 44.37], [-7.21, 5.21, 43.16], [-9.78, 5.21, 43.02], [-10.48, 0.9, 40.57], [-6.56, 0.9, 40.65], [-7.2, 3.05, 39.46], [-9.74, 3.06, 39.49], [-10.43, 3.05, 37.05], [-6.52, 3.06, 37.03], [-7.2, 5.2, 35.87], [-9.74, 5.21, 35.89], [-10.43, 0.9, 33.45], [-6.52, 0.91, 33.43], [-7.2, 3.05, 32.27], [-9.74, 3.06, 32.29], [-10.43, 3.05, 29.85], [-6.52, 3.06, 29.83], [-7.24, 5.22, 28.71], [-9.76, 5.19, 28.74], [-10.4, 0.74, 26.13], [-6.51, 0.87, 26.33], [-6.93, 3.12, 25.37], [-9.49, 2.98, 25.23], [-4.4, 3.05, 43.65], [-0.25, 3.05, 44.37], [-0.75, 5.21, 43.16], [-3.33, 5.21, 43.02], [-4.03, 0.9, 40.57], [-0.11, 0.9, 40.65], [-0.75, 3.05, 39.46], [-3.29, 3.06, 39.49], [-3.98, 3.05, 37.05], [-0.06, 3.06, 37.03], [-0.75, 5.2, 35.87], [-3.29, 5.21, 35.89], [-3.98, 0.9, 33.45], [-0.06, 0.91, 33.43], [-0.75, 3.05, 32.27], [-3.29, 3.06, 32.29], [-3.98, 3.05, 29.85], [-0.06, 3.06, 29.83], [-0.67, 5.23, 28.58], [-3.22, 5.2, 28.73], [-3.99, 0.83, 26.49], [-0.02, 0.93, 26.17], [-1.05, 3.12, 25.49], [-3.48, 2.88, 25.17], [-10.85, -1.25, 43.65], [-6.7, -1.25, 44.37], [-7.21, 0.9, 43.16], [-9.78, 0.9, 43.02], [-10.48, -3.4, 40.57], [-6.56, 5.21, 40.65], [-7.2, -1.25, 39.46], [-9.74, -1.25, 39.49], [-10.43, -1.25, 37.05], [-6.52, -1.24, 37.03], [-7.2, 0.9, 35.87], [-9.74, 0.9, 35.89], [-10.43, -3.41, 33.45], [-6.52, 5.21, 33.43], [-7.2, -1.25, 32.27], [-9.74, -1.25, 32.29], [-10.43, -1.25, 29.85], [-6.52, -1.24, 29.83], [-7.31, 0.91, 28.73], [-9.83, 0.9, 28.64], [-10.34, 5.13, 26.28], [-6.53, 5.4, 26.29], [-7.41, -1.13, 25.03], [-9.85, -1.41, 25.02]], "largest_force_eV_per_A": 0.025}, "notes_on_the_results": {"warnings": ["ZnTe's bare levels, and so the dipole, are those of its partly filled plane, and may be far from a real surface's. So may the line-up, where the crystals hardly bond.", "The joined cell has rearranged, moving an atom of Zn in ZnTe by 1.5 Å, and another search could end elsewhere.", "Alone, the slab of ZnTe has rearranged, moving an atom of Zn by 1.4 Å. Its bare levels are that slab's, and the work is measured against it."]}, "run_times": ["structure search with the learned potential PET-MAD and D3 (168 atoms): 201 s on 16 vCPUs (Intel Xeon).", "r²SCAN+rVV10 potentials and edges of a bulk crystal in our DFT code, 2 runs (2 to 4 atoms): 4 to 5 s each on 16 vCPUs (AMD EPYC, Intel Xeon).", "HSE06 band edges of a bulk crystal in our DFT code, 2 runs (2 to 4 atoms): 23 to 26 s each on 16 vCPUs (Intel Xeon).", "r²SCAN+rVV10 relaxation of a slab in our DFT code, 5 runs (72 to 168 atoms): 45 to 466 s each on 16 vCPUs (AMD EPYC).", "r²SCAN+rVV10 single point of a slab in our DFT code, 5 runs (72 to 168 atoms): 55 to 466 s each on 16 vCPUs (AMD EPYC, Intel Xeon)."]}